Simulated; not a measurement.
{"property": "segregation of a dopant, solute or vacancy to a planar fault", "host": "Ru", "host_structure": "hcp", "fault": "top of the slip by 1/3[1 -1 0 0] on (0 0 0 1)", "guest": "Hf on a site of Ru", "series": ["Guests on sites of Ru at the top of the slip by 1/3[1 -1 0 0] on (0 0 0 1) in hcp Ru"], "definition": "A segregation energy is that of the cell with the guest at a site, less that with it at the reference, 9.7 Å from the fault's middle. A negative one means that the fault binds the guest. The crystal has slipped by 0.56 of the vector, where its energy is highest, so a negative one lowers the barrier to slip.", "method": "r²SCAN, with plane waves and PAW, in a fixed periodic cell of 120 sites, in which the faults lie 21 Å apart and the guest 9.4 Å from its images. The learned potential PET-MAD, which knows no charge, relaxed 15 starts, with the guest or its neighbours pushed off each site. r²SCAN relaxed every atom, from each ideal site, keeping each start's symmetry, with each atomic plane's centre held sideways. The plane waves faded out smoothly about a cutoff of 450 eV, with Gaussian smearing of 0.2 eV, and energies are taken to zero width. It was relaxed on 4×4×1 k-points, and its energy is on 7×7×2. The DFT code's search for lower electronic states ran on each final structure, on the coarser mesh, and included magnetic ones. PBEsol and RPBE repeated the main sites as single points on r²SCAN's structures, at 360 and 360 eV. The structures were scaled by 0.996 for PBEsol and 1.011 for RPBE, which brings the pure host to that functional's own volume. There is no spin–orbit coupling, and no vibration or temperature. Neighbours are listed out to 3.22 Å, or to 1.22 times the nearest one's distance if that is more.", "known_errors": "These segregation energies haven't been checked against measurements. Wider or longer cells, or denser k-meshes, moved the energies of ten substitutional solutes in nonmagnetic elemental metals by 0.005 eV (5%) on average, and at most by 0.02. Larger cells weren't tried in compounds. A search with three times the starts and no symmetry changed one of 13 cases drawn at random, none of them an interstitial, by over 0.01 eV. That was Ni in TiN, by 0.06, which can leave its site in several directions. A metal's expansion is an estimate, corrected by the finer mesh's stress and a guessed stiffness, and can differ by 0.05 Å from its relaxed structure's.", "doubts": ["Some of these results are doubtful; see the notes after them."], "segregation_energy_on_the_site_nearest_the_fault's_middle_eV": {"r2SCAN": -0.67, "PBEsol": -0.676, "RPBE": -0.628}, "agreement": "The methods agree on the sign. They span 0.048, or 7% of their mean size.", "sites": [{"height_ang": -1.15, "segregation_energy_eV": {"r2SCAN": -0.67, "PBEsol": -0.676, "RPBE": -0.628}, "r2SCAN": {"without_the_guest": {"neighbours_ang": "3 Ru at 2.618, 2 Ru at 2.673, 6 Ru at 2.704, 1 Ru at 3.219", "bader_charge_e": -0.02}, "neighbours_ang": "2 Ru at 2.682, 2 Ru at 2.750, 2 Ru at 2.763, 5 Ru at 2.780, 1 Ru at 3.136, 1 Ru at 3.223", "move_off_the_site_ang": 0.12, "bader_charge_e": 1.62, "segregation_on_the_coarser_mesh_eV": -0.648}}, {"height_ang": -3.25, "segregation_energy_eV": {"r2SCAN": -0.045, "PBEsol": -0.029, "RPBE": -0.038}, "r2SCAN": {"without_the_guest": {"neighbours_ang": "3 Ru at 2.618, 3 Ru at 2.633, 6 Ru at 2.704", "bader_charge_e": 0.02}, "neighbours_ang": "2 Ru at 2.690, 1 Ru at 2.718, 2 Ru at 2.732, 4 Ru at 2.746, 3 Ru at 2.755", "move_off_the_site_ang": 0.08, "bader_charge_e": 1.62, "segregation_on_the_coarser_mesh_eV": -0.032}}, {"height_ang": -5.37, "segregation_energy_eV": {"r2SCAN": 0.036}, "r2SCAN": {"without_the_guest": {"neighbours_ang": "3 Ru at 2.633, 3 Ru at 2.654, 6 Ru at 2.704", "bader_charge_e": 0.0}, "neighbours_ang": "1 Ru at 2.696, 5 Ru at 2.709, 6 Ru at 2.751", "move_off_the_site_ang": 0.01, "bader_charge_e": 1.6, "segregation_on_the_coarser_mesh_eV": 0.041}}, {"height_ang": -7.52, "segregation_energy_eV": {"r2SCAN": -0.04}, "r2SCAN": {"without_the_guest": {"neighbours_ang": "3 Ru at 2.643, 3 Ru at 2.654, 6 Ru at 2.704", "bader_charge_e": -0.01}, "neighbours_ang": "3 Ru at 2.710, 2 Ru at 2.717, 1 Ru at 2.722, 6 Ru at 2.751", "move_off_the_site_ang": 0.0, "bader_charge_e": 1.61, "segregation_on_the_coarser_mesh_eV": -0.059}}, {"height_ang": 9.65, "role": "the reference", "stands_at_eV": 0.0, "r2SCAN": {"without_the_guest": {"neighbours_ang": "3 Ru at 2.636, 3 Ru at 2.643, 6 Ru at 2.704", "bader_charge_e": 0.0}, "neighbours_ang": "6 Ru at 2.708, 6 Ru at 2.748", "move_off_the_site_ang": 0.01, "bader_charge_e": 1.61}}], "change_in_the_fault's_energy_for_each_percent_of_those_sites_mJ_per_m2": {"about": "It's an estimate for dilute guests spread at random, with no segregation. One part sums the energies on the 6 atomic planes of Ru nearest the fault, and is uncertain by about 6.1, from the reference alone. The other is from the fault's own stress, as each per cent changes the lattice by +0.152%, taken as alike along all axes.", "r2SCAN": -32.9, "its_parts": {"from_the_sites": -34.3, "from_the_lattice": 1.4}}, "relaxation_volume_at_the_reference_from_the_cell's_pressure_r2SCAN_ang3": 6.2, "clean_fault_r2SCAN": {"energy_mJ_per_m2": 1026, "expansion_along_the_normal_ang": 0.11, "volume_for_each_site_ang3": 13.57}, "perfect_crystal_r2SCAN": {"space_group": "P6_3/mmc (194)", "unstrained_cell_to_which_the_indices_refer": {"a_ang": 2.704, "b_ang": 2.704, "c_ang": 4.263, "alpha": 90.0, "beta": 90.0, "gamma": 120.0}, "bulk_modulus_at_fixed_shape_and_sites_GPa": 338}, "structures_r2SCAN": {"about": "The atoms are those nearest the guest, in Å from it, with z along the fault's normal.", "cell_ang": [[8.113, -4.684, 0.0], [0.0, 9.368, 0.0], [0.0, 0.874, 21.427]], "at_a_height_of_-1.15_ang": ["Hf 0.000 0.000 0.000", "Ru -1.432 0.095 2.266", "Ru 1.432 0.095 2.266", "Ru -1.361 -0.788 -2.256", "Ru 1.361 -0.788 -2.256", "Ru -1.371 -2.397 -0.114", "Ru 1.371 -2.397 -0.114", "Ru 2.776 -0.003 -0.131", "Ru -2.776 -0.003 -0.131", "Ru 0.000 1.589 -2.281", "Ru 1.397 2.402 -0.117", "Ru -1.397 2.402 -0.117", "Ru 0.000 -2.241 2.194", "Ru 0.000 2.400 2.150", "Ru 2.687 1.555 -2.219", "Ru -2.687 1.555 -2.219", "Ru 0.000 -3.112 -2.233", "Ru -2.701 -2.241 2.186", "Ru 2.701 -2.241 2.186", "Ru 2.714 2.431 2.187", "Ru -2.714 2.431 2.187", "Ru 0.000 0.002 -4.341", "Ru 0.000 0.878 4.294", "Ru 4.041 0.101 2.194", "Ru -4.041 0.101 2.194", "Ru -4.056 2.342 -0.132", "Ru 0.000 -4.689 -0.157", "Ru 4.054 -0.785 -2.246", "Ru -4.054 -0.785 -2.246", "Ru -2.709 -3.124 -2.247"], "at_the_reference": ["Hf 0.000 0.000 0.000", "Ru 1.381 0.798 -2.187", "Ru -1.381 0.798 -2.187", "Ru 1.379 0.796 2.191", "Ru 0.000 -1.597 -2.187", "Ru 0.000 -1.593 2.190", "Ru -1.379 0.796 2.191", "Ru 1.365 2.384 0.007", "Ru -1.365 2.384 0.007", "Ru 2.748 -0.009 0.007", "Ru -1.381 -2.376 0.008", "Ru 1.381 -2.376 0.008", "Ru -2.748 -0.009 0.007", "Ru -2.697 -1.557 -2.124", "Ru 2.697 -1.557 -2.124", "Ru 0.000 3.117 -2.125", "Ru -2.697 -1.557 2.131", "Ru 2.697 -1.557 2.131", "Ru 0.000 3.116 2.130", "Ru 0.000 -0.001 4.257", "Ru 0.000 -0.001 -4.262", "Ru -2.708 3.122 -2.135", "Ru -1.350 -3.907 -2.137", "Ru 1.350 -3.907 -2.137", "Ru 2.708 3.123 2.142", "Ru 1.350 -3.907 2.143", "Ru -2.708 3.123 2.142", "Ru 0.000 -4.681 0.011", "Ru 4.055 2.341 0.009", "Ru -4.055 2.340 0.009"]}, "notes_on_the_results": {"doubts": ["The two farthest sites differ by 0.040 eV, or 6% of the largest energy near the fault, so the reference is that uncertain."]}, "run_times": ["r²SCAN relaxation of the perfect crystal, in the DFT code (2 atoms): 19 s on 8 vCPUs (AMD EPYC).", "r²SCAN single points of the perfect crystal, in the DFT code (10 atoms): 38 s on 8 vCPUs (AMD EPYC).", "r²SCAN relaxations and single points along a slip, in the DFT code, 2 runs (10 atoms): 110 to 1,107 s each on 16 vCPUs (AMD EPYC).", "a search of a guest's sites and forms on the learned potential PET-MAD (120 atoms): 98 s on 16 vCPUs (AMD EPYC).", "r²SCAN runs of the wide cell without a guest, in the DFT code, 2 runs (120 atoms): 145 to 1,197 s each on 16 vCPUs (AMD EPYC).", "r²SCAN relaxation and single point of a guest at one site, in the DFT code, 5 runs (120 atoms): 2,677 to 3,825 s each on 16 vCPUs (AMD EPYC).", "PBEsol search for the perfect crystal's volume, in the DFT code (2 atoms): 7 s on 8 vCPUs (AMD EPYC).", "PBEsol single points on r²SCAN's structures, in the DFT code, 3 runs (120 atoms): 767 to 1,059 s each on 16 vCPUs (AMD EPYC).", "RPBE search for the perfect crystal's volume, in the DFT code (2 atoms): 9 s on 8 vCPUs (AMD EPYC).", "RPBE single points on r²SCAN's structures, in the DFT code, 3 runs (120 atoms): 1,043 to 1,282 s each on 16 vCPUs (AMD EPYC)."]}